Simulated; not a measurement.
{"formula": "FrMnP", "space_group": "P4/nmm", "property": "altermagnetism and spin splitting", "method": {"name": "r²SCAN+rVV10", "program": "dft", "known_error": "Its classing of a given order agreed with a second analysis for all 137 antiferromagnets in our tests, so it is as sure as the calculated order and structure."}, "notes": ["In the calculated order, spins are opposed in all of the Mn–Mn pairs at 2.98 Å and in none at 4.22 Å. The real crystal's pattern can be another.", "The values leave out spin–orbit coupling.", "The remaining notes are on the crystal's structure and ground state.", "Nearly all the compounds of Fr from which the hull is built are copies of like elements' compounds, so a missing competing phase is likelier than usual.", "Without a U, the gap in r²SCAN+rVV10 of a compound with moments on an open d shell can be several times too narrow.", "r²SCAN+rVV10 can choose the wrong magnetic order, or give one to a crystal that really has none."], "caution": "The crystal's structure or ground state is in some doubt; see the notes after the results.", "structure": {"origin_choice": 2, "cell": {"a": 4.217, "c": 9.441}, "sites": [["Fr", "2c", 0.25, 0.25, 0.3386], ["Mn", "2a", 0.75, 0.25, 0], ["P", "2c", 0.25, 0.25, 0.8616]], "relaxed_in": "r²SCAN+rVV10", "starting_structure": "a guess, made by putting other elements into another crystal's structure, with its cell estimated from like compounds, by learned potentials and a fit to DFT's volumes"}, "values": {"is_altermagnet": false, "largest_spin_moment_within_a_sphere_μB": 3.87}, "ground_state": {"method": "r²SCAN+rVV10", "program": "dft", "energy_above_hull_meV_per_atom": 0, "magnetic_order": "antiferromagnetic"}, "notes_on_the_results": {"notes": ["It isn't an altermagnet, since a translation takes one spin's atoms to the other's, which makes the two spins' bands the same at every k-point. None of the orders that were searched is one.", "The remaining notes are on the crystal's structure and ground state.", "The crystal's relaxation moved far from the starting structure."]}}